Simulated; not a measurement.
{"formula": "Ba3Sr2Ti5O15", "space_group": "C2/m", "property": "relaxed structure and ground state", "method": {"name": "vdW-DF2", "program": "VASP 6.6.1", "in_general": "The crystal is relaxed with density functional theory in VASP, a plane-wave PAW code, using vdW-DF2, a nonlocal van der Waals functional, with spin. DFT starts from a learned potential's guess (PET-MAD or PET-OMat) where that lies near the starting structure, and from the starting structure too where the guess goes far. A few collinear magnetic orders are tried wherever a moment survives, and the relaxation keeps the starting symmetry unless such an order lowers it. All this is at 0 K, for perfectly ordered crystals, without zero-point energy, spin–orbit coupling or a Hubbard U. VASP gives the energies, forces and stresses, and our own optimiser moves the atoms and the cell, with the stress corrected for the finite cutoff.", "caveats": ["The real crystal has Ba and Sr at random. This is an ordered model of it, in a supercell of five formula units, which isn't cubic."]}, "structure": {"cell": {"a": 17.168, "b": 5.73, "c": 7.017, "beta": 105.79}, "sites": [["Ba", "2a", 0, 0, 0], ["Ba", "4i", 0.4003, 0, 0.6017], ["Sr", "4i", 0.1996, 0, 0.8008], ["Ti", "2c", 0, 0, 0.5], ["Ti", "4i", 0.2012, 0, 0.3003], ["Ti", "4i", 0.3974, 0, 0.0993], ["O", "2b", 0, 0.5, 0], ["O", "4f", 0.25, 0.25, 0.5], ["O", "4i", 0.1007, 0, 0.3986], ["O", "4i", 0.2995, 0, 0.1995], ["O", "8j", 0.0523, 0.2472, 0.6999], ["O", "8j", 0.1535, 0.2506, 0.0968]], "relaxed_in": "vdW-DF2", "starting_structure": "a guess, made by putting Sr on some of the Ba sites of a supercell of BaTiO3", "before_relaxation": {"space_group": "C2/m", "cell": {"a": 16.793, "b": 5.598, "c": 6.856, "beta": 105.79}, "sites": [["Ba", "2a", 0, 0, 0], ["Ba", "4i", 0.4, 0, 0.6], ["Sr", "4i", 0.2, 0, 0.8], ["Ti", "2c", 0, 0, 0.5], ["Ti", "4i", 0.2, 0, 0.3], ["Ti", "4i", 0.4, 0, 0.1], ["O", "2b", 0, 0.5, 0], ["O", "4f", 0.25, 0.25, 0.5], ["O", "4i", 0.1, 0, 0.4], ["O", "4i", 0.3, 0, 0.2], ["O", "8j", 0.05, 0.25, 0.7], ["O", "8j", 0.15, 0.25, 0.1]]}}, "values": {"volume_Å3_per_atom": 13.28, "density_g_per_cm3": 5.33, "formation_energy_eV_per_atom": -3.451, "band_gap_eV": 1.72, "least_direct_gap_eV": 1.82, "magnetic_order": "none"}, "notes_on_the_results": {"notes": ["Relaxed Ba₃Sr₂Ti₅O₁₅: space group C2/m, 25 atoms in the primitive cell, 13.28 Å³ per atom, 5.33 g/cm³", "Neighbours: Ba1 and Ba2 have 12 O at 2.85 to 2.91 Å [BaO₁₂ cuboctahedron]. Sr has 12 O at 2.81 to 2.87 Å [SrO₁₂ cuboctahedron]. Ti1, Ti2 and Ti3 have 6 O at 1.99 to 2.06 Å [TiO₆ octahedron]. O1 has 2 Ti at 2.06 Å (180° apart) and 4 Ba (2 at 2.85 and 2 at 2.86 Å). O2 and O6 have 2 Ti at 2.01 to 2.03 Å (178 to 180° apart), 2 Ba at 2.87 to 2.91 Å and 2 Sr at 2.81 to 2.87 Å. O3 and O5 have 2 Ti at 2.02 to 2.04 Å (179 to 180° apart), 3 Ba at 2.86 to 2.90 Å and 1 Sr at 2.82 to 2.87 Å. O4 has 2 Ti at 1.99 and 2.00 Å (180° apart), 3 Sr at 2.86 Å and 1 Ba at 2.88 Å. The shortest Sr–Ti distance is 3.47 Å, Ba–Ti 3.50 Å and Ti–Ti 3.99 Å.", "Formation energy: −3.451 eV per atom, from bcc Ba (space group Im-3m), fcc Sr (space group Fm-3m), hcp Ti (space group P6_3/mmc) and O₂ molecules.", "Magnetism: no moments survive from a start with parallel spins.", "Band gap (vdW-DF2): 1.72 eV, indirect, from the zone-boundary point k = (1, 0, −0.5) to Γ. The least direct gap is 1.82 eV, at a point near k = (0.1, 0.06, 0.11). Here k is in the reciprocal axes of the conventional cell."]}, "run_times": {"this_calculation": ["The learned potential PET-MAD, first guess at the structure, which DFT may not use (25 atoms): 16 s on 4 vCPUs (AMD EPYC).", "VASP, vdW-DF2 single point, 2 runs (25 atoms): 97 s (16 k-points, spin-polarised, light settings) and 3.0 min (72 k-points) on 32 vCPUs (AMD EPYC).", "The learned potential PET-OMat, finite-difference Hessian to precondition DFT's relaxation (25 atoms): 10 s on 4 vCPUs (Intel Xeon).", "VASP, vdW-DF2 relaxation (25 atoms, 16 k-points, 6 steps): 7.0 min on 32 vCPUs (AMD EPYC).", "VASP, vdW-DF2 single point with band energies (25 atoms, 36 k-points, bands at 163 k-points): 11 min on 32 vCPUs (AMD EPYC).", "Together these used 12 vCPU-hours."]}}